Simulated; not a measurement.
{"material": "P6₃/mmc MoS₂(0001) on F-43m AlSb(111)B", "family": "junctions of semiconductors and insulators", "design": {"substrate": "AlSb", "film": "MoS2", "fit": 1}, "method": "One abrupt interface between two stoichiometric slabs in vacuum, at 0 K, with the film strained to the substrate. Indices are on the axes of each space group's standard setting. Each crystal was relaxed beforehand in r²SCAN+rVV10 in VASP. The learned potential PET-MAD ranked its faces and endings, and with D3 chose the arrangement, and but for magnetic metals and some other magnets set the film's thinning and inner displacements and each slab's far face, which DFT holds as they are. r²SCAN+rVV10 in our DFT code (PAW, 480 eV, dipole correction) relaxed up to 6 Å on each side of the interface, and the same atoms of each slab alone, for up to three pairs of endings. The values are those of the pair with the highest work of separation less the cost of its two cuts, which is the potential's less what the bare slabs gain in DFT. Band edges are those of the unstrained bulk crystals in HSE06, plus any spin–orbit shift from r²SCAN in VASP, lined up by the atoms' potentials in each slab's middle, and followed to the interface along any field there.", "check_against_measurements": {"summary": "The valence offsets were compared with published measurements on 103 pairs, whatever face was measured, and the conduction offsets on 40, many of them derived from measured gaps. They were 0.91 and 0.93 eV off (root mean square). Half of the valence offsets were within 0.38 eV, but 19 missed by over 1 eV, and the worst by 3.9 eV. Sorted afterwards, those with a face that is said to be made neutral by a partly filled plane, or with a warning of a field, did no better than predicting no change, and those with a gap of over 6 eV were about 1.2 eV off. The work and the dipole are unchecked. About a fifth of the library was added after this comparison: most of its magnets, ordered alloys and semimetals, every crystal of over 24 atoms, and those with Pr, Nd or a noble gas.", "properties": {"valence offset": {"bar": "missed, with a mean error in a change of 0.92 eV, against a bar of 0.35 and 1.76 for predicting no change", "least_change_taken_as_resolved": "0.95 eV"}, "conduction offset": {"bar": "missed, with a mean error in a change of 0.70 eV, against a bar of 0.35 and 1.42 for predicting no change", "least_change_taken_as_resolved": "0.95 eV"}}}, "known_limit": "Our DFT code often warns that a k-mesh, which is shifted off Γ, lacks the crystal's symmetry. For 107 bulk crystals with that warning, the HSE06 gaps were within 0.1 eV of VASP's. Its effect on the slabs is untested.", "warnings": ["Nothing tests how far the two crystals would react in time, or whether this interface could be grown. Other faces, endings or oxygen contents can give very different values."], "caution": "Some of these results are doubtful; see the notes after them.", "substrate": {"formula": "AlSb", "space_group": "F-43m", "lattice_lengths_A": [6.165, 6.165, 6.165], "face": "(111)B", "cells_in_the_ending": 4, "outer_planes_before_relaxing": "Al, Sb₄ at 2.7 Å", "on_the_relaxed_bare_face": "each element's outermost atom lies at a depth of 0.0 Å for Al and 0.8 Å for Sb", "hse06_gap_eV": 1.55, "r2scan_rvv10_gap_without_spin_orbit_coupling_eV": 1.45, "spin_orbit_coupling_included": true, "bare_ionisation_energy_eV": 4.82, "bare_electron_affinity_eV": 3.27}, "film": {"formula": "MoS2", "space_group": "P6_3/mmc", "lattice_lengths_A": [3.175, 3.175, 12.402], "face": "(0001)", "cells_in_the_ending": 1, "outer_planes_before_relaxing": "S, Mo at 1.6 Å", "on_the_relaxed_bare_face": "each element's outermost atom lies at a depth of 0.0 Å for S and 1.5 Å for Mo", "note": "The lattice lengths are the unstrained crystal's, and the bare levels the strained film's.", "hse06_gap_eV": 1.45, "r2scan_rvv10_gap_without_spin_orbit_coupling_eV": 1.01, "spin_orbit_coupling_included": true, "bare_ionisation_energy_eV": 5.91, "bare_electron_affinity_eV": 4.47}, "fit": "7 cells of MoS₂(0001) on 4 of AlSb(111)B, with [1-540] along [10-1], in 65.8 Å² and 140 atoms; the film is strained by +3.8% and +3.8% in the plane and −1.5% along its normal", "values": {"valence_offset_eV": -0.85, "conduction_offset_eV": -0.95, "work_of_separation_J_per_m2": 0.35, "shortest_distance_across_A": 2.42, "interface_dipole_eV": 0.25, "alignment": "staggered (type II), with the lower conduction edge in MoS₂ and the higher valence edge in AlSb"}, "standard_errors": {}, "definitions": {"valence_offset_eV": "The film's valence edge less the substrate's.", "conduction_offset_eV": "The film's conduction edge less the substrate's.", "work_of_separation_J_per_m2": "The energy to part the interface into two relaxed slabs, with the film still strained.", "shortest_distance_across_A": "The shortest distance between an atom of the substrate and one of the film.", "interface_dipole_eV": "How far joining raises the film's levels against the substrate's, from where a common vacuum level puts them."}, "search": ["the learned potential PET-MAD, with D3's dispersion, relaxed 32 placings of 2 pairs of endings, and has a work of separation of 0.40 J/m² for this one", "AlSb(111)B is made neutral by a partly filled outer plane, and ends, before relaxing and in 4 cells of its face, in Al, Sb₄ at 2.7 Å", "MoS₂ ends, before relaxing and in one cell of its face, in S, Mo at 1.6 Å"], "other_endings": ["in the same DFT with AlSb ending in Sb₃, Al₄ at 0.9 Å, which ranks 0.25 J/m² behind: valence offset −0.31 eV, conduction offset −0.42 eV, dipole +0.02 eV and work of separation 0.23 J/m², with a bare ionisation energy of 5.58 eV for AlSb and S–Sb nearest across (its joined cell's furthest atom, of Al, moved 0.75 Å; less sure, for states deep in a bare slab's gap)"], "bonding": "shortest distance across 2.42 Å (S–Al, the film's atom first); contacts within 1.17 times their covalent radii and 0.7 Å of both atoms' shortest: S–Al 3.0 per nm² at 2.42–2.46 Å", "structure": {"cell_A": [[8.719, 0.0, 0.0], [4.359, 7.551, 0.0], [0.0, 0.0, 60.48]], "symbols": "Al Al Al Sb Sb Sb Sb Al Al Al Al Sb Sb Sb Sb Al Al Al Al Sb Sb Sb Sb Al Al Al Al Sb Sb Sb Sb Al Al Al Al Sb Sb Sb Sb Al Al Al Al Sb Sb Sb Sb Al Al Al Al Sb Sb Sb Sb Al S Mo S S Mo S S Mo S S Mo S S Mo S S Mo S S Mo S S Mo S S Mo S S Mo S S Mo S S Mo S S Mo S S Mo S S Mo S S Mo S S Mo S S Mo S S Mo S S Mo S S Mo S S Mo S S Mo S S Mo S S Mo S S Mo S S Mo S S Mo S", "substrate_atoms": 56, "positions_from_the_learned_potential_A": [[10.74, 6.19, 7.2], [8.72, 2.7, 7.2], [6.7, 6.19, 7.2], [4.36, 7.54, 7.29], [2.45, 3.62, 7.16], [4.37, 0.29, 7.16], [6.29, 3.62, 7.16], [0.01, 0.01, 10.0], [2.19, 3.78, 9.84], [4.37, 0.0, 9.84], [6.55, 3.78, 9.84], [2.21, 1.27, 10.81], [4.37, 5.02, 10.81], [6.53, 1.27, 10.81], [8.73, 5.04, 10.78], [2.18, 1.26, 13.46], [4.36, 5.03, 13.46], [6.54, 1.26, 13.46], [8.72, 5.03, 13.46], [4.36, 2.52, 14.35], [6.54, 6.29, 14.35], [8.72, 2.52, 14.35], [10.9, 6.29, 14.35], [4.36, 2.52, 17.02], [6.54, 6.29, 17.02], [8.72, 2.52, 17.02], [10.9, 6.29, 17.02], [6.54, 3.78, 17.91], [8.72, 7.55, 17.91], [10.9, 3.78, 17.91], [0.0, 0.0, 17.91], [6.54, 3.78, 20.58], [8.72, 7.55, 20.58], [10.9, 3.78, 20.58], [0.0, 0.0, 20.58], [8.72, 5.03, 21.47], [6.54, 1.26, 21.47], [4.36, 5.03, 21.47], [2.18, 1.26, 21.47], [8.72, 5.03, 24.14], [6.54, 1.26, 24.14], [4.36, 5.03, 24.14], [2.18, 1.26, 24.14], [10.9, 6.29, 25.03], [8.72, 2.52, 25.03], [6.55, 6.28, 25.14], [4.35, 2.52, 24.88], [10.97, 6.24, 27.74], [8.77, 2.46, 27.73], [6.42, 6.35, 27.91], [4.18, 2.6, 27.49], [8.65, 0.03, 28.82], [10.87, 3.76, 28.74], [4.4, 0.09, 28.46], [6.46, 3.66, 28.47], [5.37, 1.91, 30.19], [3.48, 4.75, 53.32], [4.11, 2.95, 51.8], [3.48, 4.75, 50.28], [4.1, 2.95, 47.24], [3.48, 4.75, 45.72], [4.1, 2.95, 44.19], [3.48, 4.74, 41.14], [4.11, 2.95, 39.61], [3.48, 4.75, 38.09], [4.11, 2.97, 35.06], [3.5, 4.78, 33.54], [4.14, 2.92, 32.02], [2.86, 1.51, 53.32], [7.84, 7.27, 51.8], [2.86, 1.51, 50.28], [7.84, 7.26, 47.24], [2.86, 1.51, 45.72], [7.84, 7.26, 44.19], [2.86, 1.51, 41.14], [7.84, 7.26, 39.61], [2.86, 1.51, 38.09], [7.85, 7.28, 35.1], [2.86, 1.5, 33.56], [7.83, 7.25, 32.05], [9.09, 3.67, 53.32], [9.71, 1.87, 51.8], [9.09, 3.67, 50.28], [9.71, 1.87, 47.24], [9.09, 3.67, 45.72], [9.71, 1.87, 44.19], [9.09, 3.67, 41.14], [9.71, 1.87, 39.61], [9.09, 3.67, 38.09], [9.73, 1.87, 35.09], [9.12, 3.68, 33.57], [9.73, 1.89, 32.03], [8.47, 0.43, 53.32], [4.73, 6.19, 51.8], [8.47, 0.44, 50.28], [4.73, 6.18, 47.24], [8.46, 0.43, 45.72], [4.73, 6.19, 44.19], [8.47, 0.43, 41.14], [4.73, 6.18, 39.61], [8.47, 0.43, 38.09], [4.73, 6.21, 35.08], [8.5, 0.45, 33.55], [4.76, 6.2, 32.04], [5.98, 2.59, 53.32], [6.6, 0.79, 51.8], [5.98, 2.59, 50.28], [6.59, 0.79, 47.24], [5.97, 2.59, 45.72], [6.59, 0.79, 44.19], [5.97, 2.59, 41.14], [6.6, 0.79, 39.61], [5.98, 2.59, 38.09], [6.62, 0.81, 35.07], [6.01, 2.62, 33.58], [6.58, 0.82, 32.02], [9.71, 6.91, 53.32], [10.33, 5.11, 51.8], [9.71, 6.91, 50.28], [10.33, 5.11, 47.24], [9.71, 6.9, 45.72], [10.33, 5.11, 44.19], [9.71, 6.9, 41.14], [10.33, 5.11, 39.61], [9.71, 6.9, 38.09], [10.36, 5.13, 35.08], [9.7, 6.92, 33.56], [10.34, 5.13, 32.04], [6.6, 5.83, 53.32], [7.22, 4.03, 51.8], [6.6, 5.83, 50.28], [7.22, 4.03, 47.24], [6.59, 5.83, 45.72], [7.22, 4.03, 44.19], [6.6, 5.82, 41.14], [7.22, 4.03, 39.61], [6.6, 5.82, 38.09], [7.24, 4.04, 35.11], [6.6, 5.83, 33.58], [7.26, 4.06, 32.07]], "relaxed_positions_A": [[10.74, 6.19, 7.2], [8.72, 2.7, 7.2], [6.7, 6.19, 7.2], [4.36, 7.54, 7.29], [2.45, 3.62, 7.16], [4.37, 0.29, 7.16], [6.29, 3.62, 7.16], [0.01, 0.01, 10.0], [2.19, 3.78, 9.84], [4.37, 0.0, 9.84], [6.55, 3.78, 9.84], [2.21, 1.27, 10.81], [4.37, 5.02, 10.81], [6.53, 1.27, 10.81], [8.73, 5.04, 10.78], [2.18, 1.26, 13.46], [4.36, 5.03, 13.46], [6.54, 1.26, 13.46], [8.72, 5.03, 13.46], [4.36, 2.52, 14.35], [6.54, 6.29, 14.35], [8.72, 2.52, 14.35], [10.9, 6.29, 14.35], [4.36, 2.52, 17.02], [6.54, 6.29, 17.02], [8.72, 2.52, 17.02], [10.9, 6.29, 17.02], [6.54, 3.78, 17.91], [8.72, 7.55, 17.91], [10.9, 3.78, 17.91], [0.0, 0.0, 17.91], [6.54, 3.78, 20.58], [8.72, 7.55, 20.58], [10.9, 3.78, 20.58], [0.0, 0.0, 20.58], [8.72, 5.03, 21.47], [6.54, 1.26, 21.47], [4.36, 5.03, 21.47], [2.18, 1.26, 21.47], [8.72, 5.03, 24.14], [6.54, 1.26, 24.14], [4.36, 5.03, 24.14], [2.18, 1.26, 24.14], [10.9, 6.29, 25.04], [8.72, 2.52, 25.03], [6.55, 6.29, 25.15], [4.35, 2.52, 24.88], [10.99, 6.27, 27.74], [8.78, 2.47, 27.72], [6.39, 6.38, 27.91], [4.16, 2.61, 27.48], [8.64, 0.07, 28.85], [10.86, 3.79, 28.76], [4.4, 0.1, 28.48], [6.46, 3.7, 28.46], [5.39, 1.94, 30.15], [3.5, 4.76, 53.36], [4.13, 2.96, 51.84], [3.5, 4.76, 50.32], [4.12, 2.96, 47.28], [3.5, 4.76, 45.76], [4.12, 2.96, 44.23], [3.5, 4.76, 41.17], [4.12, 2.96, 39.65], [3.5, 4.76, 38.13], [4.12, 2.98, 35.01], [3.5, 4.79, 33.5], [4.14, 2.93, 31.97], [2.88, 1.53, 53.36], [7.86, 7.28, 51.84], [2.88, 1.53, 50.32], [7.86, 7.28, 47.28], [2.88, 1.52, 45.76], [7.86, 7.28, 44.23], [2.88, 1.52, 41.17], [7.86, 7.28, 39.65], [2.88, 1.52, 38.13], [7.86, 7.28, 35.06], [2.87, 1.5, 33.51], [7.83, 7.24, 32.02], [9.11, 3.68, 53.36], [9.73, 1.89, 51.84], [9.11, 3.68, 50.32], [9.73, 1.88, 47.28], [9.1, 3.68, 45.76], [9.73, 1.88, 44.23], [9.11, 3.68, 41.17], [9.73, 1.88, 39.65], [9.11, 3.68, 38.13], [9.74, 1.87, 35.04], [9.12, 3.68, 33.54], [9.74, 1.89, 31.99], [8.49, 0.45, 53.36], [4.75, 6.2, 51.84], [8.49, 0.45, 50.32], [4.74, 6.2, 47.28], [8.48, 0.45, 45.76], [4.74, 6.2, 44.23], [8.48, 0.44, 41.17], [4.75, 6.2, 39.65], [8.48, 0.44, 38.13], [4.73, 6.2, 35.05], [8.51, 0.45, 33.51], [4.76, 6.21, 32.0], [5.99, 2.6, 53.36], [6.62, 0.81, 51.84], [5.99, 2.61, 50.32], [6.61, 0.8, 47.28], [5.99, 2.6, 45.76], [6.61, 0.81, 44.23], [5.99, 2.6, 41.17], [6.62, 0.8, 39.65], [5.99, 2.6, 38.13], [6.63, 0.81, 35.02], [6.02, 2.62, 33.54], [6.6, 0.82, 31.98], [9.73, 6.92, 53.36], [10.35, 5.12, 51.84], [9.73, 6.92, 50.32], [10.35, 5.12, 47.28], [9.73, 6.92, 45.76], [10.35, 5.12, 44.23], [9.73, 6.91, 41.17], [10.35, 5.12, 39.65], [9.73, 6.92, 38.13], [10.37, 5.13, 35.04], [9.71, 6.92, 33.53], [10.34, 5.13, 32.0], [6.62, 5.84, 53.36], [7.24, 4.04, 51.84], [6.62, 5.84, 50.32], [7.24, 4.04, 47.28], [6.61, 5.84, 45.76], [7.24, 4.04, 44.23], [6.62, 5.84, 41.17], [7.24, 4.04, 39.65], [6.62, 5.84, 38.13], [7.26, 4.04, 35.07], [6.61, 5.83, 33.55], [7.27, 4.06, 32.03]], "largest_force_eV_per_A": 0.019}, "notes_on_the_results": {"warnings": ["The slab of AlSb carries a field, by which its levels are put 0.12 eV higher at the interface than in its middle. The values are less sure for that.", "Alone, the slab of AlSb has states deep in its gap, as a face that isn't fully reconstructed does. Its bare levels, the dipole and the work may therefore be far from a real surface's, and so may the line-up where the crystals hardly bond.", "Alone, the slab of MoS₂ has states deep in its gap, as a face that isn't fully reconstructed does. Its bare levels, the dipole and the work may therefore be far from a real surface's, and so may the line-up where the crystals hardly bond.", "The joined cell has next to no gap in r²SCAN, so the offsets depend on how the states there are filled.", "The joined cell has rearranged, moving an atom of Al in AlSb by 2.4 Å, and another search could end elsewhere.", "Alone, the slab of AlSb has rearranged, moving an atom of Al by 3.0 Å. Its bare levels are that slab's, and the work is measured against it."]}, "run_times": ["structure search with the learned potential PET-MAD and D3 (140 atoms): 242 s on 16 vCPUs (AMD EPYC).", "r²SCAN+rVV10 potentials and edges of a bulk crystal in our DFT code, 2 runs (2 to 6 atoms): 5 to 8 s each on 16 vCPUs (AMD EPYC, Intel Xeon).", "HSE06 band edges of a bulk crystal in our DFT code, 2 runs (2 to 6 atoms): 6 to 15 s each on 16 vCPUs (AMD EPYC).", "r²SCAN+rVV10 relaxation of a slab in our DFT code, 5 runs (56 to 140 atoms): 33 to 302 s each on 16 vCPUs (AMD EPYC).", "r²SCAN+rVV10 single point of a slab in our DFT code, 5 runs (56 to 140 atoms): 50 to 344 s each on 16 vCPUs (AMD EPYC, Intel Xeon)."]}